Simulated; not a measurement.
{"formula": "KCmGeS4", "space_group": "P2_1", "property": "orbital make-up of the electronic states", "method": {"name": "r²SCAN+rVV10, with Löwdin's projections of the states", "program": "our DFT code", "known_error": "In our tests on 61 crystals, our DFT code and VASP agreed within 0.05 eV on a centre and 1 point on a share nine times in ten, but another choice of orbitals often changes a share by 10 to 60% of itself, and typically moves a centre by 0.1 eV, or by 0.3 for an early metal's d and 0.7 for a metal's p."}, "notes": ["Our DFT code projects the states on free atoms' orbitals, made orthogonal by Löwdin's method, and our own script averages over energy, so counts and shares are approximate.", "A shell's centre is the mean energy of the middle 80% of its filled states, over all its element's atoms, and its marks are the means around their 10% and 90% points. Its count includes its share of the bonds, so a formally empty shell has one too.", "Energies are from the valence-band top, and states are counted down to −12 eV, or −17 for K 3p, Cm 6d, Ge 4s, Ge 4p and S 3p. A shell may have gaps between its marks, so its centre is a mean and needn't be a level. Weight in a distant band can pull a mark far out, and the centre too.", "In reality the 5f states of Cm are much changed by spin–orbit coupling and by correlation, which are left out, so their figures are only a rough guide.", "The shares of the highest filled and the lowest empty state are means over any states that are degenerate with them. Those within 0.3 eV can differ, since a flatter band nearby can outweigh that state.", "The rest of the states lies in shells that aren't named, such as most elements' outer s, or in no orbital, as between the atoms. Most metals' empty p shells aren't projected on, so their neighbours' counts and shares take in part of that weight.", "The d shell of Cm is wide enough to take in part of the neighbours' states, so its weight in the filled states can be too high.", "The remaining notes are on the crystal's structure and ground state.", "Nearly all the compounds of Cm from which the hull is built are copies of like elements' compounds, so a missing competing phase is likelier than usual.", "The gap in r²SCAN+rVV10 is typically 20 to 30% too narrow, by our tests.", "r²SCAN+rVV10 can choose the wrong magnetic order, or give one to a crystal that really has none."], "structure": {"cell": {"a": 6.538, "b": 6.676, "c": 8.539, "beta": 107.76}, "sites": [["K", "2a", 0.2354, 0, 0.4361], ["Cm", "2a", 0.27, 0.0144, 0.9469], ["Ge", "2a", 0.28, 0.4812, 0.1816], ["S", "2a", 0.0754, 0.4244, 0.9261], ["S", "2a", 0.0803, 0.4788, 0.3445], ["S", "2a", 0.4736, 0.742, 0.7726], ["S", "2a", 0.4838, 0.7518, 0.2115]], "relaxed_in": "r²SCAN+rVV10", "starting_structure": "a guess, made by putting other elements into another crystal's structure, with its cell estimated from like compounds, by learned potentials and a fit to DFT's volumes"}, "values": {"filled_shells": {"K 3p": {"electrons_per_atom": 6.0, "centre_eV": -12.83, "lower_mark_eV": -12.9, "upper_mark_eV": -12.6}, "Cm 6d": {"electrons_per_atom": 1.8, "centre_eV": null, "lower_mark_eV": null, "upper_mark_eV": -0.8}, "Cm 5f": {"electrons_per_atom": 7.1, "centre_eV": -2.19, "lower_mark_eV": -2.5, "upper_mark_eV": -1.4}, "Ge 4s": {"electrons_per_atom": 1.1, "centre_eV": -9.8, "lower_mark_eV": -13.7, "upper_mark_eV": -6.5}, "Ge 4p": {"electrons_per_atom": 2.2, "centre_eV": null, "lower_mark_eV": null, "upper_mark_eV": -2.7}, "S 3p": {"electrons_per_atom": 4.7, "centre_eV": -1.83, "lower_mark_eV": -4.3, "upper_mark_eV": -0.4}}, "shares_within_0.3_eV_of_the_valence_band_top_percent": {"S 3p": 88, "Cm 5f": 7, "Cm 6d": 2, "the rest": 2}, "shares_within_0.3_eV_of_the_conduction_band_bottom_percent": {"Cm 5f": 60, "Cm 6d": 14, "S 3p": 10, "Ge 4s": 9, "Ge 4p": 1, "the rest": 5}, "shares_of_the_highest_filled_state_percent": {"S 3p": 91, "Cm 5f": 3, "Cm 6d": 3, "the rest": 2}, "shares_of_the_lowest_empty_state_percent": {"Cm 6d": 30, "S 3p": 22, "Ge 4s": 20, "Cm 5f": 17, "Ge 4p": 1, "the rest": 9}}, "ground_state": {"method": "r²SCAN+rVV10", "program": "our DFT code", "energy_above_hull_meV_per_atom": 0, "magnetic_order": "antiferromagnetic"}, "notes_on_the_results": {"notes": ["Part of Cm 6d lies far down, among the s bands, which pull its lower mark down to −12.1 eV, and can pull its centre too, which comes out at −3.75 eV, so neither is given as a value.", "Part of Ge 4p lies far down, among the s bands, which pull its lower mark down to −11.9 eV, and can pull its centre too, which comes out at −6.09 eV, so neither is given as a value.", "The highest energy at which K 3p holds most of the states is −12.70 eV, and the next band begins 0.50 eV above that."]}, "run_times": {"this_property": ["Our DFT code, r²SCAN+rVV10 single point with density of states (14 atoms, 48 k-points, 567-point k-mesh for the density of states, spin-polarised): 2.5 min on 16 vCPUs (AMD EPYC)."]}}